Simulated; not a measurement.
{"formula": "Nb6AlTe", "space_group": "Pm-3", "property": "Bader charges", "method": {"name": "r²SCAN, with Bader's analysis of the density", "program": "our DFT code", "known_error": "In our tests on over 100 crystals, our DFT code's and VASP's mean charges of an element differed by 0.01 e in the median, and by about 0.3 e at most, in perchlorates, where our DFT code's match a calculation with all the electrons."}, "notes": ["A Bader charge is not an oxidation state: in a salt it's usually smaller, and in an alloy it also counts how the atoms share the space.", "Our own script averages the atoms' charges, and gives any maximum of the density on a bond between two like atoms of a non-metal or metalloid to those atoms.", "Electrons between the atoms, as in an electride, count as an atom's unless the density has a maximum there.", "The values leave out spin–orbit coupling."], "values": {"mean_charges_e": {"Nb": 0.21, "Al": -0.03, "Te": -1.23}, "mean_basin_volumes_Å3": {"Nb": 17.4, "Al": 14.8, "Te": 23.5}}, "structure": {"cell": {"a": 5.229}, "sites": [["Nb", "6f", 0.2459, 0, 0.5], ["Al", "1a", 0, 0, 0], ["Te", "1b", 0.5, 0.5, 0.5]], "relaxed_in": "r²SCAN", "starting_structure": "a guess, made by putting other elements into another crystal's structure, and relaxing or resizing it with learned potentials"}, "ground_state": {"method": "r²SCAN", "program": "our DFT code", "energy_above_hull_meV_per_atom": 0, "magnetic_order": "none"}, "run_times": {"this_property": ["Our DFT code, r²SCAN single point with Bader charges (8 atoms, 686 k-points): 14 s on 4 vCPUs (AMD EPYC)."]}}